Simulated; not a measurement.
{"formula": "Fr2TcF6", "space_group": "Fm-3m", "property": "effective masses", "method": {"name": "r²SCAN without spin–orbit coupling or phonons, as the bare bands' conductivity masses, averaged over each edge's carriers at 300 K", "program": "The DFT code and BoltzTraP2 26.3.1"}, "notes": ["The distance to the next band is the least at one k-point, among the states within 0.1 eV of the edge.", "A density-of-states mass is that of one band with both spins which would hold as many carriers.", "Spin–orbit coupling on its heavy atoms can change the masses markedly.", "The moments are held in their order, which a real crystal may have lost at 300 K. Another order, even of nearly the same energy, can halve or double a heavy mass.", "Values are capped at 50 mₑ. A heavier mass is only rough, and the interpolation's noise can make it far too light.", "The remaining notes are on the crystal's structure and ground state.", "Nearly all the compounds of Fr from which the hull is built are copies of like elements' compounds, so a missing competing phase is likelier than usual.", "r²SCAN can choose the wrong magnetic order, or give one to a crystal that really has none."], "caution": "Some of these results are doubtful; see the notes after them.", "values": {"electron_mass_mₑ": 32, "electron_density_of_states_mass_mₑ": 18, "effective_density_of_conduction_states_at_300_K_per_cm3": 2e+21, "conduction_bottom_at": "X", "distance_to_the_next_conduction_band_of_its_spin_eV": 0.0, "distance_to_the_conduction_bottom_of_the_other_spin_eV": 1.36, "hole_mass_mₑ": "over 50", "hole_density_of_states_mass_mₑ": 34, "effective_density_of_valence_states_at_300_K_per_cm3": 5e+21, "valence_top_at": "Γ", "distance_to_the_next_valence_band_of_its_spin_eV": 0.0, "distance_to_the_valence_top_of_the_other_spin_eV": 2.81}, "structure": {"cell": {"a": 9.279}, "sites": [["Fr", "8c", 0.25, 0.25, 0.25], ["Tc", "4a", 0, 0, 0], ["F", "24e", 0.2095, 0, 0]], "relaxed_in": "r²SCAN", "starting_structure": "a guess, made by putting other elements into another crystal's structure, with its cell estimated from like compounds, by learned potentials and a fit to DFT's volumes"}, "ground_state": {"method": "r²SCAN", "program": "dft", "energy_above_hull_meV_per_atom": 6, "magnetic_order": "ferromagnetic", "kind_of_order_is_decided_in_this_method": false}, "notes_on_the_results": {"notes": ["Holes, whose edge lies at Γ: 63 mₑ in all directions. Their density-of-states mass, that of one band with both spins which would hold as many carriers as all their valleys do, is 34.2 mₑ. Three bands of one spin meet at the edge, to within 5 meV. The other spin's edge lies about 2.81 eV lower.", "The remaining notes are on the crystal's structure and ground state.", "The crystal lies 6 meV per atom above another structure of this formula, one built by analogy with a form of Cs₂TcF₆, in space group P-3m1.", "The magnetic order is undecided, since the lowest states are too close to rank with confidence.", "Without a U, the gap in r²SCAN of a compound with moments on an open d shell can be several times too narrow."], "on_the_method": {"known_error": "We have no test on magnets or on bands as narrow as its electrons' and holes', whose masses depend strongly on the functional, and whose real carriers often hop as small polarons."}}, "run_times": {"this_property": ["r²SCAN single point with band energies (9 atoms, 6×6×6 k-mesh, bands at 20 k-points, spin-polarised): 35 s on 4 vCPUs (Intel Xeon).", "r²SCAN single point with band energies, 3 runs (9 atoms, 6×6×6 k-mesh, spin-polarised): from 17 s (bands at 56 k-points) to 36 s (bands at 320 k-points) on 16 vCPUs (Intel Xeon), summing to 79 s.", "BoltzTraP2, band interpolation and Boltzmann transport (9 atoms, 6 bands, 36 irreducible k-points): 7 s on 4 vCPUs (AMD EPYC).", "Together these used 24 vCPU-minutes."]}}